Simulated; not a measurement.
{"material": "amorphous Ge₃₀Se₇₀", "family": "chalcogenide glasses", "design": {"Ge": 30, "As": 0, "Sb": 0, "Si": 0, "Ga": 0, "chalcogens": {"Se": 100}}, "nominal_atomic_percent": {"Ge": 30, "Se": 70.0}, "method": "One small cell of this glass, which a learned potential quenched from the melt. r²SCAN-D3 in the DFT code relaxed the atoms without spin, in a cell whose volume the potential had set, and HSE06 was run on the result. A gap lies between a cell's highest filled and lowest empty levels at Γ. The gap without tail states leaves about four orbitals per hundred atoms out of each band. The formation energy is from the elements' crystals, with no correction. The quench is many orders of magnitude faster than any real melt's, and the glass has no hydrogen or pores, so a deposited film may be denser or lighter. This composition may crystallise or unmix when it is really melted. In tests r²SCAN-D3 lowered the potential's resting cells by 20 to 75 meV/atom, so the potential's structures are approximate.", "check_against_measurements": "None of these values has been checked against measurements.", "atoms_in_the_cell": {"Ge": 24, "Se": 56}, "shows_crystalline_order": false, "formation_energy_ev_per_atom": -0.173, "r2scan_gap_ev": 0.278, "r2scan_gap_without_tail_states_ev": 1.495, "hse06_gap_ev": 0.738, "hse06_gap_without_tail_states_ev": 2.074, "relaxation": {"converged": true, "steps": 10, "energy_change_ev": -1.153, "largest_force_left_ev_per_angstrom": 0.04}, "structure_from_the_learned_potential": {"cubic_cell_side_angstrom": 13.798, "positions_angstrom": {"Ge": [[1.856, 12.502, 6.992], [7.124, 2.317, 11.305], [11.168, 4.708, 1.426], [10.306, 1.05, 1.703], [5.094, 4.73, 12.441], [8.574, 0.008, 7.161], [9.848, 8.631, 9.762], [11.266, 9.278, 12.416], [1.907, 5.566, 11.216], [10.982, 2.636, 7.347], [2.034, 0.757, 4.7], [13.316, 7.716, 1.483], [11.807, 1.649, 13.463], [2.85, 6.323, 0.864], [2.036, 12.745, 13.383], [1.926, 12.097, 10.351], [0.864, 6.052, 8.037], [5.312, 5.819, 3.728], [11.017, 10.785, 1.985], [8.291, 6.409, 3.233], [8.019, 7.664, 6.851], [0.086, 3.218, 6.214], [10.356, 0.874, 10.297], [8.801, 12.557, 3.419]], "Se": [[9.573, 7.246, 5.066], [0.218, 1.868, 0.621], [7.423, 4.56, 11.962], [0.254, 12.105, 8.689], [11.951, 4.641, 6.296], [2.201, 7.901, 10.842], [8.648, 9.661, 8.018], [8.698, 10.441, 2.304], [3.564, 10.887, 7.265], [12.563, 7.397, 13.039], [5.743, 8.217, 6.403], [7.169, 4.333, 3.599], [7.963, 0.505, 2.075], [8.126, 5.804, 8.331], [3.936, 12.268, 2.707], [6.579, 0.174, 8.488], [13.175, 5.536, 2.46], [0.495, 13.436, 1.276], [3.835, 0.777, 3.132], [2.846, 0.861, 6.945], [6.347, 7.745, 2.827], [3.319, 4.95, 2.775], [11.285, 3.93, 12.965], [4.712, 2.967, 0.215], [13.165, 6.998, 6.528], [1.395, 4.898, 13.42], [1.265, 10.809, 12.228], [12.355, 0.411, 11.459], [0.864, 12.484, 4.858], [12.337, 9.185, 3.121], [6.642, 2.464, 8.965], [8.714, 0.682, 11.985], [2.04, 4.213, 7.074], [13.689, 5.136, 10.011], [4.24, 12.215, 0.401], [11.642, 11.311, 13.578], [4.845, 6.071, 6.077], [11.909, 9.729, 10.154], [3.815, 4.37, 10.448], [9.56, 6.488, 1.223], [10.256, 6.353, 9.196], [2.159, 0.377, 11.483], [7.903, 12.131, 5.573], [10.361, 3.13, 9.58], [1.822, 8.381, 1.422], [8.989, 8.724, 11.983], [4.063, 11.436, 9.495], [0.655, 2.564, 4.017], [9.161, 1.971, 5.972], [11.218, 13.004, 3.26], [10.306, 12.998, 8.585], [2.567, 7.655, 8.53], [10.602, 3.04, 3.022], [12.976, 1.351, 7.375], [5.326, 1.286, 12.488], [4.803, 6.854, 13.416]]}}, "structure_relaxed_by_dft": {"cubic_cell_side_angstrom": 13.798, "positions_angstrom": {"Ge": [[1.951, 12.376, 7.085], [6.906, 2.203, 11.294], [11.191, 4.807, 1.485], [10.389, 1.153, 1.63], [4.885, 4.6, 12.518], [8.539, 0.012, 7.125], [9.879, 8.621, 9.709], [11.143, 9.405, 12.397], [1.822, 5.721, 11.184], [11.053, 2.615, 7.275], [2.053, 0.621, 4.822], [13.33, 7.843, 1.582], [11.927, 1.713, 13.423], [2.784, 6.362, 0.857], [1.941, 12.412, 13.489], [1.864, 11.745, 10.47], [0.959, 6.315, 7.817], [5.268, 5.908, 3.648], [11.047, 10.944, 1.857], [8.251, 6.416, 3.269], [8.09, 7.69, 6.752], [0.095, 3.19, 6.274], [10.228, 0.874, 10.242], [8.834, 12.631, 3.403]], "Se": [[9.644, 7.31, 4.962], [0.327, 1.765, 0.56], [7.182, 4.479, 11.849], [0.316, 11.813, 8.707], [11.943, 4.592, 6.311], [2.536, 7.952, 10.71], [8.846, 9.673, 7.861], [8.766, 10.504, 2.339], [3.693, 10.818, 7.372], [12.529, 7.617, 13.159], [5.884, 8.383, 6.236], [7.106, 4.39, 3.719], [8.076, 0.575, 1.981], [8.031, 5.971, 8.381], [4.159, 12.156, 2.866], [6.396, 0.151, 8.171], [13.021, 5.756, 2.685], [0.557, 13.394, 1.415], [4.078, 0.608, 3.508], [2.66, 0.842, 7.133], [6.372, 7.761, 2.672], [3.34, 4.896, 2.663], [11.421, 3.997, 13.031], [4.668, 2.946, 0.42], [13.523, 7.474, 6.355], [1.122, 5.201, 13.435], [1.261, 10.41, 12.355], [12.269, 0.505, 11.424], [1.067, 12.244, 4.907], [12.539, 9.574, 3.047], [6.356, 2.33, 8.968], [8.556, 0.602, 11.872], [2.033, 4.292, 6.98], [13.707, 5.437, 9.845], [4.174, 12.095, 0.545], [11.472, 11.523, 13.435], [4.674, 6.415, 5.928], [11.991, 9.581, 10.203], [3.522, 4.15, 10.625], [9.427, 6.377, 1.205], [10.244, 6.377, 9.052], [2.088, 0.023, 11.602], [8.045, 12.052, 5.53], [10.162, 3.07, 9.448], [1.854, 8.399, 1.684], [8.886, 8.868, 11.883], [4.077, 11.463, 9.585], [0.616, 2.334, 4.085], [9.237, 1.868, 5.89], [11.252, 13.088, 3.147], [10.279, 12.978, 8.567], [3.035, 7.316, 8.536], [10.733, 3.058, 3.027], [13.017, 1.322, 7.493], [5.199, 1.267, 12.637], [4.714, 6.806, 13.38]]}}, "run_times": ["a learned potential's quench at 0.5 K/ps in LAMMPS, 4 melts to a run, 4 runs (400 atoms): 4,397 to 7,446 s each on 4 vCPUs (AMD EPYC).", "a learned potential's quench of 6 small cells in LAMMPS (80 atoms): 200 s on 4 vCPUs (AMD EPYC).", "r²SCAN-D3 relaxation, 6 runs (80 atoms): 213 to 434 s each on 16 vCPUs (Intel Xeon).", "r²SCAN-D3 single point, 6 runs (80 atoms): 15 to 39 s each on 16 vCPUs (Intel Xeon).", "HSE06 single point, 6 runs (80 atoms): 63 to 118 s each on 16 vCPUs (Intel Xeon)."]}